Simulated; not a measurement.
{"material": "P31c Si₃N₄(10-10) on Pnma LaAsTe(001)", "family": "junctions of semiconductors and insulators", "design": {"substrate": "LaAsTe", "film": "Si3N4 P31c", "fit": 1}, "method": "One abrupt interface between two stoichiometric slabs in vacuum, at 0 K, with the film strained to the substrate. Indices are on the axes of each space group's standard setting. Each crystal was relaxed beforehand in r²SCAN+rVV10 in VASP. The learned potential PET-MAD ranked its faces and endings, and with D3 chose the arrangement, and but for magnetic metals and some other magnets set the film's thinning and inner displacements and each slab's far face, which DFT holds as they are. r²SCAN+rVV10 in our DFT code (PAW, 480 eV, dipole correction) relaxed up to 6 Å on each side of the interface, and the same atoms of each slab alone, for up to three pairs of endings. The values are those of the pair with the highest work of separation less the cost of its two cuts, which is the potential's less what the bare slabs gain in DFT. Band edges are those of the unstrained bulk crystals in HSE06, plus any spin–orbit shift from r²SCAN in VASP, lined up by the atoms' potentials in each slab's middle, and followed to the interface along any field there.", "check_against_measurements": {"summary": "The valence offsets were compared with published measurements on 103 pairs, whatever face was measured, and the conduction offsets on 40, many of them derived from measured gaps. They were 0.91 and 0.93 eV off (root mean square). Half of the valence offsets were within 0.38 eV, but 19 missed by over 1 eV, and the worst by 3.9 eV. Sorted afterwards, those with a face that is said to be made neutral by a partly filled plane, or with a warning of a field, did no better than predicting no change, and those with a gap of over 6 eV were about 1.2 eV off. The work and the dipole are unchecked. About a fifth of the library was added after this comparison: most of its magnets, ordered alloys and semimetals, every crystal of over 24 atoms, and those with Pr, Nd or a noble gas.", "properties": {"valence offset": {"bar": "missed, with a mean error in a change of 0.92 eV, against a bar of 0.35 and 1.76 for predicting no change", "least_change_taken_as_resolved": "0.95 eV"}, "conduction offset": {"bar": "missed, with a mean error in a change of 0.70 eV, against a bar of 0.35 and 1.42 for predicting no change", "least_change_taken_as_resolved": "0.95 eV"}}}, "warnings": ["Spin–orbit coupling may close or invert LaAsTe's gap, which these edges don't allow for, so they may be out by a few tenths of an eV.", "Only those faces of Si₃N₄ that have small cells were tried, so it may have one of lower energy.", "Nothing tests how far the two crystals would react in time, or whether this interface could be grown. Other faces, endings or oxygen contents can give very different values."], "caution": "Some of these results are doubtful; see the notes after them.", "substrate": {"formula": "LaAsTe", "space_group": "Pnma", "lattice_lengths_A": [7.898, 4.183, 10.36], "face": "(001)", "cells_in_the_ending": 1, "outer_planes_before_relaxing": "LaTe, As at 1.2 Å, As at 2.0 Å", "on_the_relaxed_bare_face": "each element's outermost atom lies at a depth of 0.0 Å for Te, 0.5 Å for La and 1.2 Å for As", "hse06_gap_eV": 0.46, "r2scan_rvv10_gap_without_spin_orbit_coupling_eV": 0.27, "spin_orbit_coupling_included": true, "bare_ionisation_energy_eV": 4.18, "bare_electron_affinity_eV": 3.73}, "film": {"formula": "Si3N4", "space_group": "P31c", "lattice_lengths_A": [7.744, 7.744, 5.614], "face": "(10-10)", "cells_in_the_ending": 1, "outer_planes_before_relaxing": "Si, SiN at 0.7 Å, N₄ at 1.2 Å, Si at 1.7 Å (the cut goes through a plane of Si₂, and leaves it partly filled, with Si)", "on_the_relaxed_bare_face": "each element's outermost atom lies at a depth of 0.0 Å for Si and 0.2 Å for N", "note": "The lattice lengths are the unstrained crystal's, and the bare levels the strained film's.", "hse06_gap_eV": 6.14, "r2scan_rvv10_gap_without_spin_orbit_coupling_eV": 5.31, "spin_orbit_coupling_included": false, "bare_ionisation_energy_eV": 6.68, "bare_electron_affinity_eV": 0.54}, "fit": "3 cells of Si₃N₄(10-10) on 4 of LaAsTe(001), with [1-210] along [100], in 132.2 Å² and 372 atoms; the film is strained by +2.0% and −0.6% in the plane and −0.5% along its normal", "values": {"valence_offset_eV": -2.38, "conduction_offset_eV": 3.31, "work_of_separation_J_per_m2": 1.94, "shortest_distance_across_A": 2.37, "interface_dipole_eV": 0.12, "alignment": "straddling (type I), with the lower conduction edge in LaAsTe and the higher valence edge in LaAsTe"}, "standard_errors": {}, "definitions": {"valence_offset_eV": "The film's valence edge less the substrate's.", "conduction_offset_eV": "The film's conduction edge less the substrate's.", "work_of_separation_J_per_m2": "The energy to part the interface into two relaxed slabs, with the film still strained.", "shortest_distance_across_A": "The shortest distance between an atom of the substrate and one of the film.", "interface_dipole_eV": "How far joining raises the film's levels against the substrate's, from where a common vacuum level puts them."}, "search": ["the learned potential PET-MAD, with D3's dispersion, relaxed 32 placings of 2 pairs of endings, and has a work of separation of 2.00 J/m² for this one", "LaAsTe ends, before relaxing and in one cell of its face, in LaTe, As at 1.2 Å, As at 2.0 Å", "Si₃N₄ ends, before relaxing and in one cell of its face, in Si, SiN at 0.7 Å, N₄ at 1.2 Å, Si at 1.7 Å (the cut goes through a plane of Si₂, and leaves it partly filled, with Si)"], "other_endings": ["in the same DFT with Si₃N₄ ending in N₂, Si₂N at 0.5 Å, Si at 1.1 Å, Si at 1.7 Å (the cut goes through a plane of N₄, and leaves it partly filled, with N₂), which ranks 1.22 J/m² behind: valence offset −1.78 eV, conduction offset +3.91 eV, dipole +2.53 eV and work of separation 1.13 J/m², with a bare ionisation energy of 8.49 eV for Si₃N₄ and N–Te nearest across (its joined cell's furthest atom, of Te, moved 1.19 Å; less sure, for next to no gap in the joined cell, states deep in a bare slab's gap and a rearranged bare slab)"], "bonding": "shortest distance across 2.37 Å (N–La, the film's atom first); contacts within 1.17 times their covalent radii and 0.7 Å of both atoms' shortest: N–La 9.8 per nm² at 2.37–3.04 Å, Si–As 1.5 per nm² at 2.43–2.67 Å, Si–Te 3.0 per nm² at 2.47–2.72 Å, Si–La 0.8 per nm² at 3.16 Å", "structure": {"cell_A": [[0.0, 7.898, 0.0], [-16.734, 0.0, 0.0], [0.0, 0.0, 60.48]], "symbols": "La Te As As Te La La Te As As Te La La Te As As Te La La Te As As Te La La Te As As Te La La Te As As Te La La Te As As Te La La Te As As Te La La Te As As Te La La Te As As Te La La Te As As Te La La Te As As Te La La Te As As Te La La Te As As Te La La Te As As Te La La Te As As Te La La Te As As Te La La Te As As Te La La Te As As Te La La Te As As Te La Si Si N N N N N Si Si Si Si N N N N N N Si Si Si Si N N N N N Si Si Si Si N N N N N Si Si Si Si N N N N N N Si Si Si Si N N N N N Si Si Si Si N N N N N Si Si Si Si N N N N N N Si Si Si Si N N N N N Si Si Si Si N N N N N Si Si Si Si N N N N N N Si Si Si Si N N N N N Si Si Si Si N N N N N Si Si Si Si N N N N N N Si Si Si Si N N N N N Si Si Si Si N N N N N Si Si Si Si N N N N N N Si Si Si Si N N N N N Si Si Si Si N N N N N Si Si Si Si N N N N N N Si Si Si Si N N N N N Si Si Si Si N N N N N Si Si Si Si N N N N N N Si Si Si Si N N N N N Si Si Si Si N N N N N Si Si Si Si N N N N N N Si Si Si Si N N N N N Si Si", "substrate_atoms": 120, "positions_from_the_learned_potential_A": [[-9.4, 5.45, 8.46], [-11.5, 3.26, 7.87], [-9.41, 0.6, 9.09], [-11.5, 7.23, 10.01], [-9.41, 4.53, 11.4], [-11.5, 2.13, 11.16], [-11.5, 6.13, 13.22], [-9.41, 0.73, 13.27], [-11.5, 3.25, 14.43], [-9.41, 4.65, 15.23], [-11.5, 7.17, 16.4], [-9.41, 1.76, 16.45], [-9.41, 5.71, 18.4], [-11.5, 3.22, 18.45], [-9.41, 0.7, 19.61], [-11.5, 7.2, 20.41], [-9.41, 4.68, 21.58], [-11.5, 2.18, 21.63], [-11.5, 6.13, 23.58], [-9.41, 0.73, 23.63], [-11.5, 3.25, 24.79], [-9.41, 4.65, 25.59], [-11.5, 7.17, 26.76], [-9.41, 1.76, 26.81], [-9.43, 5.66, 28.7], [-11.51, 3.12, 28.74], [-9.45, 0.59, 30.08], [-11.44, 7.08, 30.79], [-9.61, 4.38, 31.67], [-11.67, 1.76, 32.64], [-5.22, 5.45, 8.46], [-7.32, 3.26, 7.87], [-5.23, 0.6, 9.09], [-7.32, 7.23, 10.01], [-5.23, 4.53, 11.4], [-7.32, 2.13, 11.16], [-7.32, 6.13, 13.22], [-5.23, 0.73, 13.27], [-7.32, 3.25, 14.43], [-5.23, 4.65, 15.23], [-7.32, 7.17, 16.4], [-5.23, 1.76, 16.45], [-5.23, 5.71, 18.4], [-7.32, 3.22, 18.45], [-5.23, 0.7, 19.61], [-7.32, 7.2, 20.41], [-5.23, 4.68, 21.58], [-7.32, 2.18, 21.63], [-7.32, 6.13, 23.58], [-5.23, 0.73, 23.63], [-7.32, 3.25, 24.79], [-5.23, 4.65, 25.59], [-7.32, 7.17, 26.76], [-5.23, 1.76, 26.81], [-5.27, 5.6, 28.83], [-7.35, 3.13, 28.82], [-5.49, 0.49, 30.24], [-7.53, 7.05, 30.91], [-5.02, 4.03, 31.64], [-7.33, 2.04, 32.21], [-1.04, 5.45, 8.46], [-3.14, 3.26, 7.87], [-1.05, 0.6, 9.09], [-3.14, 7.23, 10.01], [-1.04, 4.53, 11.4], [-3.14, 2.13, 11.16], [-3.14, 6.13, 13.22], [-1.05, 0.73, 13.27], [-3.14, 3.25, 14.43], [-1.05, 4.65, 15.23], [-3.14, 7.17, 16.4], [-1.05, 1.76, 16.45], [-1.05, 5.71, 18.4], [-3.14, 3.22, 18.45], [-1.05, 0.7, 19.61], [-3.14, 7.2, 20.41], [-1.05, 4.68, 21.58], [-3.14, 2.18, 21.63], [-3.14, 6.13, 23.58], [-1.05, 0.73, 23.63], [-3.14, 3.25, 24.79], [-1.05, 4.65, 25.59], [-3.14, 7.17, 26.76], [-1.05, 1.76, 26.81], [-1.05, 5.8, 28.73], [-3.11, 3.15, 28.69], [-0.6, 0.55, 30.58], [-3.61, 7.02, 31.14], [-1.24, 4.3, 31.4], [-2.94, 1.75, 32.57], [-13.59, 5.45, 8.46], [-15.69, 3.26, 7.87], [-13.6, 0.6, 9.09], [-15.69, 7.23, 10.01], [-13.6, 4.53, 11.4], [-15.69, 2.13, 11.16], [-15.69, 6.13, 13.22], [-13.6, 0.73, 13.27], [-15.69, 3.25, 14.43], [-13.6, 4.65, 15.23], [-15.69, 7.17, 16.4], [-13.6, 1.76, 16.45], [-13.6, 5.71, 18.4], [-15.69, 3.22, 18.45], [-13.6, 0.7, 19.61], [-15.69, 7.2, 20.41], [-13.6, 4.68, 21.58], [-15.69, 2.18, 21.63], [-15.69, 6.13, 23.58], [-13.6, 0.73, 23.63], [-15.69, 3.25, 24.79], [-13.6, 4.65, 25.59], [-15.69, 7.17, 26.76], [-13.6, 1.76, 26.81], [-13.55, 5.7, 28.71], [-15.71, 3.24, 28.77], [-13.44, 0.58, 30.28], [-15.42, 6.96, 31.09], [-13.59, 4.15, 31.51], [-15.97, 2.24, 32.69], [-12.69, 6.39, 52.61], [-9.77, 4.77, 51.96], [-8.75, 6.07, 52.46], [-11.4, 5.5, 52.14], [-9.35, 3.27, 52.32], [-7.24, 0.11, 52.13], [-10.08, 0.72, 51.77], [-8.84, 7.58, 51.52], [-11.59, 0.6, 51.01], [-11.54, 5.56, 50.32], [-9.8, 2.32, 51.04], [-11.49, 2.18, 50.35], [-10.03, 4.83, 50.16], [-8.73, 7.18, 49.84], [-11.59, 7.2, 49.84], [-7.32, 4.68, 49.84], [-8.62, 2.08, 49.72], [-12.7, 2.98, 49.41], [-8.74, 5.54, 49.32], [-8.75, 0.62, 48.78], [-11.57, 7.5, 48.16], [-7.36, 0.55, 47.75], [-10.14, 0.51, 47.77], [-12.39, 3.22, 47.68], [-8.66, 5.44, 47.6], [-11.46, 5.99, 47.29], [-12.72, 4.81, 47.04], [-12.72, 1.85, 46.66], [-9.93, 5.8, 46.47], [-9.92, 0.86, 46.1], [-8.67, 2.04, 45.84], [-11.45, 1.49, 45.53], [-9.6, 7.17, 45.45], [-7.38, 4.44, 45.35], [-10.16, 4.5, 45.33], [-8.79, 3.53, 44.93], [-11.58, 4.56, 44.33], [-11.58, 1.57, 43.8], [-9.94, 6.95, 43.77], [-11.47, 6.12, 43.54], [-10.17, 0.72, 43.25], [-8.79, 3.21, 43.23], [-11.58, 3.21, 43.23], [-7.38, 0.72, 43.21], [-8.68, 6.12, 42.91], [-12.73, 6.95, 42.69], [-8.79, 1.57, 42.66], [-8.79, 4.56, 42.12], [-11.58, 3.53, 41.52], [-7.37, 4.5, 41.13], [-10.16, 4.44, 41.11], [-12.39, 7.17, 41.0], [-8.66, 1.49, 40.93], [-11.46, 2.04, 40.62], [-12.72, 0.86, 40.36], [-12.72, 5.8, 39.98], [-9.93, 1.85, 39.8], [-9.92, 4.81, 39.42], [-8.67, 5.99, 39.16], [-11.45, 5.44, 38.87], [-9.6, 3.21, 38.76], [-7.37, 0.51, 38.68], [-10.17, 0.56, 38.68], [-8.8, 7.51, 38.3], [-11.58, 0.6, 37.66], [-11.58, 5.48, 37.16], [-9.94, 2.97, 37.06], [-11.48, 2.14, 36.83], [-10.15, 4.65, 36.63], [-8.83, 7.19, 36.63], [-11.57, 7.13, 36.59], [-7.27, 4.8, 36.33], [-8.8, 2.09, 36.09], [-12.74, 2.99, 35.95], [-8.8, 5.56, 36.14], [-8.85, 0.48, 35.38], [-11.63, 7.41, 34.89], [-7.28, 0.73, 34.65], [-10.06, 0.04, 34.18], [-12.39, 3.27, 34.31], [-8.61, 5.6, 34.43], [-11.5, 5.91, 34.05], [-12.77, 4.81, 33.75], [-9.9, 6.17, 33.48], [-1.53, 6.39, 52.61], [-15.35, 4.77, 51.96], [-14.33, 6.07, 52.46], [-0.25, 5.5, 52.14], [-14.93, 3.27, 52.32], [-12.82, 0.11, 52.13], [-15.66, 0.72, 51.77], [-14.42, 7.58, 51.52], [-0.44, 0.6, 51.01], [-0.38, 5.56, 50.32], [-15.38, 2.32, 51.04], [-0.33, 2.18, 50.35], [-15.61, 4.83, 50.16], [-14.31, 7.18, 49.84], [-0.43, 7.2, 49.84], [-12.9, 4.68, 49.84], [-14.19, 2.08, 49.72], [-1.55, 2.98, 49.41], [-14.32, 5.54, 49.32], [-14.33, 0.62, 48.78], [-0.41, 7.5, 48.16], [-12.94, 0.55, 47.75], [-15.72, 0.51, 47.77], [-1.24, 3.22, 47.68], [-14.24, 5.44, 47.6], [-0.31, 5.99, 47.29], [-1.56, 4.81, 47.04], [-1.56, 1.85, 46.66], [-15.51, 5.8, 46.47], [-15.5, 0.86, 46.1], [-14.25, 2.04, 45.84], [-0.3, 1.49, 45.53], [-15.18, 7.17, 45.45], [-12.95, 4.44, 45.35], [-15.74, 4.5, 45.33], [-14.37, 3.53, 44.93], [-0.42, 4.56, 44.33], [-0.42, 1.57, 43.8], [-15.52, 6.95, 43.77], [-0.31, 6.12, 43.54], [-15.74, 0.72, 43.25], [-14.36, 3.21, 43.23], [-0.42, 3.21, 43.23], [-12.95, 0.72, 43.21], [-14.26, 6.12, 42.91], [-1.58, 6.95, 42.69], [-14.37, 1.57, 42.66], [-14.37, 4.56, 42.12], [-0.43, 3.53, 41.52], [-12.95, 4.5, 41.13], [-15.74, 4.44, 41.11], [-1.24, 7.17, 41.0], [-14.24, 1.49, 40.93], [-0.31, 2.04, 40.62], [-1.56, 0.86, 40.36], [-1.56, 5.8, 39.98], [-15.51, 1.85, 39.8], [-15.5, 4.81, 39.42], [-14.25, 5.99, 39.16], [-0.3, 5.44, 38.86], [-15.2, 3.21, 38.76], [-12.96, 0.5, 38.68], [-15.74, 0.56, 38.66], [-14.37, 7.49, 38.27], [-0.42, 0.61, 37.66], [-0.42, 5.5, 37.13], [-15.53, 2.98, 37.07], [-0.31, 2.14, 36.8], [-15.73, 4.66, 36.58], [-14.35, 7.17, 36.59], [-0.42, 7.15, 36.59], [-12.97, 4.63, 36.59], [-14.29, 2.16, 36.14], [-1.56, 2.96, 35.88], [-14.35, 5.53, 36.06], [-14.27, 0.57, 35.4], [-0.48, 7.55, 34.9], [-12.89, 0.5, 34.42], [-15.63, 0.24, 34.32], [-1.13, 3.27, 34.22], [-14.25, 5.57, 34.32], [-0.27, 6.08, 34.01], [-1.47, 4.89, 33.75], [-15.42, 6.54, 33.49], [-7.11, 6.39, 52.61], [-4.2, 4.77, 51.96], [-3.17, 6.07, 52.46], [-5.82, 5.5, 52.14], [-3.77, 3.27, 52.32], [-1.66, 0.11, 52.13], [-4.5, 0.72, 51.77], [-3.26, 7.58, 51.52], [-6.01, 0.6, 51.01], [-5.96, 5.56, 50.32], [-4.22, 2.32, 51.04], [-5.91, 2.18, 50.35], [-4.46, 4.83, 50.16], [-3.15, 7.18, 49.84], [-6.01, 7.2, 49.84], [-1.74, 4.68, 49.84], [-3.04, 2.08, 49.72], [-7.12, 2.98, 49.41], [-3.16, 5.54, 49.32], [-3.17, 0.62, 48.78], [-5.99, 7.5, 48.16], [-1.78, 0.55, 47.75], [-4.57, 0.51, 47.77], [-6.81, 3.22, 47.68], [-3.09, 5.44, 47.6], [-5.89, 5.99, 47.29], [-7.14, 4.81, 47.04], [-7.14, 1.85, 46.66], [-4.35, 5.8, 46.47], [-4.35, 0.86, 46.1], [-3.1, 2.04, 45.84], [-5.87, 1.49, 45.53], [-4.03, 7.17, 45.45], [-1.8, 4.44, 45.35], [-4.58, 4.5, 45.33], [-3.22, 3.53, 44.93], [-6.0, 4.56, 44.33], [-6.0, 1.57, 43.8], [-4.37, 6.95, 43.77], [-5.89, 6.12, 43.54], [-4.59, 0.72, 43.25], [-3.21, 3.21, 43.23], [-6.0, 3.21, 43.23], [-1.8, 0.72, 43.21], [-3.1, 6.12, 42.91], [-7.16, 6.95, 42.69], [-3.21, 1.57, 42.66], [-3.21, 4.56, 42.12], [-6.0, 3.53, 41.52], [-1.79, 4.5, 41.13], [-4.58, 4.44, 41.11], [-6.81, 7.17, 41.0], [-3.09, 1.49, 40.93], [-5.89, 2.04, 40.62], [-7.14, 0.86, 40.36], [-7.14, 5.8, 39.98], [-4.35, 1.85, 39.8], [-4.35, 4.81, 39.42], [-3.1, 5.99, 39.16], [-5.88, 5.43, 38.85], [-4.07, 3.21, 38.74], [-1.8, 0.5, 38.68], [-4.57, 0.55, 38.68], [-3.21, 7.48, 38.27], [-5.98, 0.6, 37.69], [-5.95, 5.53, 37.13], [-4.4, 2.99, 37.03], [-5.88, 2.08, 36.75], [-4.56, 4.66, 36.55], [-3.19, 7.14, 36.58], [-5.94, 7.18, 36.61], [-1.77, 4.62, 36.51], [-3.14, 2.17, 36.11], [-7.13, 2.33, 35.54], [-3.17, 5.51, 36.01], [-3.15, 0.54, 35.42], [-5.96, 7.57, 34.93], [-1.78, 0.57, 34.43], [-4.43, 0.2, 34.27], [-6.82, 3.28, 34.18], [-3.03, 5.54, 34.26], [-5.89, 6.09, 34.06], [-7.03, 4.89, 34.53], [-4.29, 6.38, 33.4]], "relaxed_positions_A": [[-9.4, 5.45, 8.46], [-11.5, 3.26, 7.87], [-9.41, 0.6, 9.09], [-11.5, 7.23, 10.01], [-9.41, 4.53, 11.4], [-11.5, 2.13, 11.16], [-11.5, 6.13, 13.22], [-9.41, 0.73, 13.27], [-11.5, 3.25, 14.43], [-9.41, 4.65, 15.23], [-11.5, 7.17, 16.4], [-9.41, 1.76, 16.45], [-9.41, 5.71, 18.4], [-11.5, 3.22, 18.45], [-9.41, 0.7, 19.61], [-11.5, 7.2, 20.41], [-9.41, 4.68, 21.58], [-11.5, 2.18, 21.63], [-11.5, 6.13, 23.58], [-9.41, 0.73, 23.63], [-11.5, 3.25, 24.79], [-9.41, 4.65, 25.59], [-11.5, 7.17, 26.76], [-9.41, 1.76, 26.81], [-9.39, 5.65, 28.72], [-11.5, 3.12, 28.77], [-9.37, 0.65, 30.06], [-11.35, 7.07, 30.81], [-9.58, 4.33, 31.71], [-11.7, 1.79, 32.59], [-5.22, 5.45, 8.46], [-7.32, 3.26, 7.87], [-5.23, 0.6, 9.09], [-7.32, 7.23, 10.01], [-5.23, 4.53, 11.4], [-7.32, 2.13, 11.16], [-7.32, 6.13, 13.22], [-5.23, 0.73, 13.27], [-7.32, 3.25, 14.43], [-5.23, 4.65, 15.23], [-7.32, 7.17, 16.4], [-5.23, 1.76, 16.45], [-5.23, 5.71, 18.4], [-7.32, 3.22, 18.45], [-5.23, 0.7, 19.61], [-7.32, 7.2, 20.41], [-5.23, 4.68, 21.58], [-7.32, 2.18, 21.63], [-7.32, 6.13, 23.58], [-5.23, 0.73, 23.63], [-7.32, 3.25, 24.79], [-5.23, 4.65, 25.59], [-7.32, 7.17, 26.76], [-5.23, 1.76, 26.81], [-5.24, 5.63, 28.77], [-7.31, 3.12, 28.87], [-5.25, 0.57, 30.16], [-7.37, 7.09, 30.88], [-4.9, 4.27, 31.7], [-7.21, 2.08, 32.2], [-1.04, 5.45, 8.46], [-3.14, 3.26, 7.87], [-1.05, 0.6, 9.09], [-3.14, 7.23, 10.01], [-1.04, 4.53, 11.4], [-3.14, 2.13, 11.16], [-3.14, 6.13, 13.22], [-1.05, 0.73, 13.27], [-3.14, 3.25, 14.43], [-1.05, 4.65, 15.23], [-3.14, 7.17, 16.4], [-1.05, 1.76, 16.45], [-1.05, 5.71, 18.4], [-3.14, 3.22, 18.45], [-1.05, 0.7, 19.61], [-3.14, 7.2, 20.41], [-1.05, 4.68, 21.58], [-3.14, 2.18, 21.63], [-3.14, 6.13, 23.58], [-1.05, 0.73, 23.63], [-3.14, 3.25, 24.79], [-1.05, 4.65, 25.59], [-3.14, 7.17, 26.76], [-1.05, 1.76, 26.81], [-1.04, 5.7, 28.69], [-3.11, 3.12, 28.76], [-0.96, 0.5, 30.48], [-3.29, 6.99, 31.03], [-0.92, 4.21, 31.46], [-2.79, 1.86, 32.56], [-13.59, 5.45, 8.46], [-15.69, 3.26, 7.87], [-13.6, 0.6, 9.09], [-15.69, 7.23, 10.01], [-13.6, 4.53, 11.4], [-15.69, 2.13, 11.16], [-15.69, 6.13, 13.22], [-13.6, 0.73, 13.27], [-15.69, 3.25, 14.43], [-13.6, 4.65, 15.23], [-15.69, 7.17, 16.4], [-13.6, 1.76, 16.45], [-13.6, 5.71, 18.4], [-15.69, 3.22, 18.45], [-13.6, 0.7, 19.61], [-15.69, 7.2, 20.41], [-13.6, 4.68, 21.58], [-15.69, 2.18, 21.63], [-15.69, 6.13, 23.58], [-13.6, 0.73, 23.63], [-15.69, 3.25, 24.79], [-13.6, 4.65, 25.59], [-15.69, 7.17, 26.76], [-13.6, 1.76, 26.81], [-13.55, 5.69, 28.68], [-15.69, 3.18, 28.74], [-13.44, 0.59, 30.26], [-15.52, 7.01, 31.02], [-13.65, 4.17, 31.46], [-15.64, 2.9, 33.68], [-12.76, 6.43, 52.63], [-9.84, 4.81, 51.99], [-8.82, 6.11, 52.48], [-11.47, 5.54, 52.16], [-9.42, 3.3, 52.35], [-7.31, 0.15, 52.16], [-10.15, 0.76, 51.8], [-8.91, 7.62, 51.54], [-11.66, 0.64, 51.03], [-11.6, 5.6, 50.35], [-9.87, 2.36, 51.07], [-11.55, 2.22, 50.37], [-10.1, 4.87, 50.19], [-8.8, 7.21, 49.87], [-11.66, 7.24, 49.87], [-7.39, 4.72, 49.86], [-8.69, 2.12, 49.74], [-12.77, 3.02, 49.44], [-8.81, 5.57, 49.34], [-8.82, 0.66, 48.8], [-11.64, 7.54, 48.18], [-7.43, 0.59, 47.78], [-10.21, 0.54, 47.8], [-12.46, 3.26, 47.71], [-8.73, 5.48, 47.63], [-11.53, 6.03, 47.32], [-12.78, 4.84, 47.06], [-12.79, 1.89, 46.69], [-10.0, 5.84, 46.5], [-9.99, 0.89, 46.12], [-8.74, 2.08, 45.86], [-11.52, 1.53, 45.55], [-9.67, 7.21, 45.47], [-7.44, 4.48, 45.38], [-10.23, 4.54, 45.36], [-8.86, 3.57, 44.96], [-11.65, 4.6, 44.36], [-11.65, 1.61, 43.82], [-10.01, 6.99, 43.79], [-11.54, 6.16, 43.57], [-10.24, 0.75, 43.28], [-8.85, 3.25, 43.26], [-11.65, 3.25, 43.25], [-7.45, 0.75, 43.24], [-8.75, 6.16, 42.94], [-12.8, 6.99, 42.71], [-8.86, 1.6, 42.68], [-8.86, 4.6, 42.15], [-11.65, 3.57, 41.55], [-7.44, 4.54, 41.16], [-10.23, 4.48, 41.13], [-12.46, 7.21, 41.03], [-8.73, 1.53, 40.95], [-11.53, 2.08, 40.64], [-12.78, 0.9, 40.39], [-12.79, 5.84, 40.01], [-10.0, 1.89, 39.82], [-9.99, 4.84, 39.45], [-8.74, 6.03, 39.19], [-11.53, 5.47, 38.89], [-9.69, 3.25, 38.78], [-7.44, 0.54, 38.71], [-10.24, 0.6, 38.7], [-8.86, 7.54, 38.31], [-11.64, 0.64, 37.67], [-11.65, 5.51, 37.17], [-10.01, 3.0, 37.07], [-11.56, 2.18, 36.82], [-10.23, 4.68, 36.63], [-8.91, 7.23, 36.64], [-11.65, 7.16, 36.61], [-7.35, 4.84, 36.34], [-8.87, 2.13, 36.1], [-12.82, 3.01, 35.95], [-8.88, 5.6, 36.13], [-8.91, 0.52, 35.37], [-11.69, 7.43, 34.89], [-7.34, 0.77, 34.66], [-10.13, 0.07, 34.2], [-12.7, 3.29, 34.27], [-8.69, 5.65, 34.42], [-11.57, 5.92, 34.06], [-12.86, 4.88, 33.68], [-9.97, 6.22, 33.43], [-1.6, 6.43, 52.63], [-15.42, 4.81, 51.99], [-14.4, 6.11, 52.48], [-0.32, 5.54, 52.16], [-15.0, 3.3, 52.35], [-12.89, 0.15, 52.16], [-15.73, 0.76, 51.8], [-14.48, 7.62, 51.54], [-0.5, 0.64, 51.03], [-0.45, 5.6, 50.35], [-15.45, 2.36, 51.07], [-0.4, 2.22, 50.37], [-15.68, 4.87, 50.19], [-14.38, 7.21, 49.87], [-0.5, 7.24, 49.87], [-12.97, 4.72, 49.86], [-14.26, 2.12, 49.74], [-1.62, 3.02, 49.44], [-14.39, 5.57, 49.34], [-14.4, 0.66, 48.8], [-0.48, 7.54, 48.18], [-13.01, 0.59, 47.78], [-15.79, 0.54, 47.8], [-1.31, 3.26, 47.71], [-14.31, 5.48, 47.63], [-0.38, 6.03, 47.32], [-1.63, 4.84, 47.06], [-1.63, 1.89, 46.69], [-15.58, 5.84, 46.5], [-15.57, 0.89, 46.12], [-14.32, 2.08, 45.86], [-0.36, 1.53, 45.55], [-15.25, 7.21, 45.47], [-13.02, 4.48, 45.38], [-15.8, 4.54, 45.36], [-14.44, 3.57, 44.96], [-0.49, 4.6, 44.36], [-0.49, 1.61, 43.82], [-15.59, 6.99, 43.79], [-0.38, 6.16, 43.57], [-15.81, 0.75, 43.28], [-14.43, 3.25, 43.26], [-0.49, 3.25, 43.25], [-13.02, 0.75, 43.24], [-14.33, 6.16, 42.94], [-1.65, 6.99, 42.71], [-14.44, 1.6, 42.68], [-14.43, 4.6, 42.15], [-0.5, 3.57, 41.55], [-13.02, 4.54, 41.16], [-15.81, 4.48, 41.13], [-1.31, 7.21, 41.03], [-14.31, 1.53, 40.95], [-0.38, 2.08, 40.64], [-1.63, 0.9, 40.39], [-1.63, 5.84, 40.01], [-15.58, 1.89, 39.82], [-15.57, 4.84, 39.45], [-14.32, 6.03, 39.19], [-0.36, 5.48, 38.88], [-15.26, 3.25, 38.79], [-13.02, 0.54, 38.7], [-15.8, 0.6, 38.68], [-14.43, 7.52, 38.3], [-0.49, 0.63, 37.69], [-0.49, 5.53, 37.14], [-15.61, 3.0, 37.13], [-0.39, 2.17, 36.83], [-15.82, 4.65, 36.55], [-14.42, 7.18, 36.61], [-0.48, 7.19, 36.61], [-13.04, 4.66, 36.58], [-14.4, 2.18, 36.15], [-1.67, 3.01, 35.96], [-14.42, 5.55, 36.05], [-14.32, 0.55, 35.42], [-0.54, 7.61, 34.92], [-12.94, 0.53, 34.45], [-15.68, 0.31, 34.34], [-1.22, 3.37, 34.33], [-14.37, 5.6, 34.29], [-0.34, 6.15, 34.01], [-1.55, 4.96, 33.73], [-15.51, 6.64, 33.42], [-7.18, 6.43, 52.63], [-4.27, 4.81, 51.99], [-3.24, 6.11, 52.48], [-5.89, 5.54, 52.16], [-3.84, 3.3, 52.35], [-1.73, 0.15, 52.16], [-4.57, 0.76, 51.8], [-3.33, 7.62, 51.54], [-6.08, 0.64, 51.03], [-6.03, 5.6, 50.35], [-4.29, 2.36, 51.07], [-5.98, 2.22, 50.37], [-4.52, 4.87, 50.19], [-3.22, 7.21, 49.87], [-6.08, 7.24, 49.87], [-1.81, 4.72, 49.86], [-3.11, 2.12, 49.74], [-7.19, 3.02, 49.44], [-3.23, 5.57, 49.34], [-3.24, 0.66, 48.8], [-6.06, 7.54, 48.18], [-1.85, 0.59, 47.78], [-4.64, 0.54, 47.8], [-6.88, 3.26, 47.71], [-3.16, 5.48, 47.63], [-5.96, 6.03, 47.32], [-7.21, 4.84, 47.06], [-7.21, 1.89, 46.69], [-4.42, 5.84, 46.5], [-4.42, 0.89, 46.12], [-3.17, 2.08, 45.86], [-5.94, 1.53, 45.55], [-4.1, 7.21, 45.47], [-1.87, 4.48, 45.38], [-4.65, 4.54, 45.36], [-3.29, 3.57, 44.96], [-6.07, 4.6, 44.36], [-6.07, 1.61, 43.82], [-4.44, 6.99, 43.79], [-5.96, 6.16, 43.57], [-4.66, 0.75, 43.28], [-3.28, 3.25, 43.26], [-6.07, 3.25, 43.25], [-1.87, 0.75, 43.24], [-3.17, 6.16, 42.94], [-7.23, 6.99, 42.71], [-3.28, 1.6, 42.68], [-3.28, 4.6, 42.15], [-6.07, 3.57, 41.55], [-1.86, 4.54, 41.16], [-4.65, 4.48, 41.13], [-6.88, 7.21, 41.03], [-3.16, 1.53, 40.95], [-5.96, 2.08, 40.64], [-7.21, 0.9, 40.39], [-7.21, 5.84, 40.01], [-4.42, 1.89, 39.82], [-4.42, 4.84, 39.45], [-3.17, 6.03, 39.19], [-5.95, 5.47, 38.87], [-4.15, 3.25, 38.77], [-1.86, 0.53, 38.71], [-4.64, 0.59, 38.71], [-3.28, 7.52, 38.29], [-6.05, 0.64, 37.7], [-6.03, 5.57, 37.14], [-4.49, 3.03, 37.06], [-5.96, 2.12, 36.77], [-4.63, 4.7, 36.58], [-3.26, 7.19, 36.61], [-6.01, 7.23, 36.62], [-1.87, 4.65, 36.6], [-3.23, 2.2, 36.15], [-7.19, 2.37, 35.54], [-3.24, 5.55, 36.04], [-3.24, 0.57, 35.42], [-6.02, 7.61, 34.93], [-1.83, 0.64, 34.48], [-4.49, 0.22, 34.24], [-6.86, 3.32, 34.19], [-3.07, 5.58, 34.3], [-5.96, 6.11, 34.1], [-7.12, 4.93, 34.52], [-4.36, 6.33, 33.39]], "largest_force_eV_per_A": 0.067}, "notes_on_the_results": {"warnings": ["Alone, the slab of Si₃N₄ has states deep in its gap, as a face that isn't fully reconstructed does. Its bare levels, the dipole and the work may therefore be far from a real surface's, and so may the line-up where the crystals hardly bond.", "The joined cell has rearranged, moving an atom of La in LaAsTe by 1.8 Å, and another search could end elsewhere.", "The crystals have begun to react or mix, and the values include that. These atoms have lost at least half of their shortest bonds to their own crystal, and are bonded to the other: 1 La of LaAsTe (from As to N)."]}, "run_times": ["structure search with the learned potential PET-MAD and D3 (372 atoms): 2,322 s on 16 vCPUs (AMD EPYC).", "r²SCAN+rVV10 potentials and edges of a bulk crystal in our DFT code, 2 runs (12 to 28 atoms): 8 to 10 s each on 16 vCPUs (AMD EPYC, Intel Xeon).", "HSE06 band edges of a bulk crystal in our DFT code, 2 runs (12 to 28 atoms): 12 to 24 s each on 16 vCPUs (AMD EPYC).", "r²SCAN+rVV10 relaxation of a slab in our DFT code, 6 runs (120 to 372 atoms): 206 to 4,184 s each on 16 vCPUs (AMD EPYC, Intel Xeon).", "r²SCAN+rVV10 single point of a slab in our DFT code, 2 runs (372 atoms): 510 to 818 s each on 60 vCPUs (Intel Xeon).", "r²SCAN+rVV10 single point of a slab in our DFT code, 3 runs (120 to 252 atoms): 179 to 608 s each on 16 vCPUs (AMD EPYC, Intel Xeon)."]}